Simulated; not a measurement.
{"formula": "Cs3Ac(PO4)2", "space_group": "P2_1/m", "property": "orbital make-up of the electronic states", "method": {"name": "r²SCAN, with Löwdin's projections of the states", "program": "our DFT code", "known_error": "In our tests on 61 crystals, our DFT code and VASP agreed within 0.05 eV on a centre and 1 point on a share nine times in ten, but another choice of orbitals often changes a share by 10 to 60% of itself, and typically moves a centre by 0.1 eV, or by 0.3 for an early metal's d and 0.7 for a metal's p."}, "notes": ["Our DFT code projects the states on free atoms' orbitals, made orthogonal by Löwdin's method, and our own script averages over energy, so counts and shares are approximate.", "A shell's centre is the mean energy of the middle 80% of its filled states, over all its element's atoms, and its marks are the means around their 10% and 90% points. Its count includes its share of the bonds, so a formally empty shell has one too.", "What a shell has below the lowest energy that is counted, as in the 2s bands of N, O and F, is left out, so its count can be short.", "Energies are from the valence-band top, and states are counted down to −12 eV, or −17 for Cs 5p. A shell may have gaps between its marks, so its centre is a mean and needn't be a level. Weight in a distant band can pull a mark far out, and the centre too.", "The shares of the highest filled and the lowest empty state are means over any states that are degenerate with them. Those within 0.3 eV can differ, since a flatter band nearby can outweigh that state.", "The empty d shell of Cs isn't projected on, so the other atoms' shares take in part of that weight.", "The d shell of Ac is wide enough to take in part of the neighbours' states, so its weight in the filled states can be too high.", "The f shell of Ac is empty in the free atom, so its count is mixed in from other states, and its weight in the filled states depends much on the projection.", "These states are calculated without spin–orbit coupling, which would split Cs 5p.", "The remaining notes are on the crystal's structure and ground state.", "The gap in r²SCAN is typically 20 to 30% too narrow, by our tests."], "caution": "Some of these results are doubtful; see the notes after them.", "structure": {"cell": {"a": 8.227, "b": 5.981, "c": 10.183, "beta": 90.5}, "sites": [["Cs", "2e", 0.0012, 0.25, 0.3075], ["Cs", "2e", 0.135, 0.25, 0.9101], ["Cs", "2e", 0.7124, 0.25, 0.5804], ["Ac", "2e", 0.4972, 0.25, 0.2085], ["P", "2e", 0.2831, 0.25, 0.5913], ["P", "2e", 0.6813, 0.25, 0.9271], ["O", "2e", 0.0968, 0.25, 0.5948], ["O", "2e", 0.3439, 0.25, 0.4472], ["O", "2e", 0.4959, 0.25, 0.948], ["O", "2e", 0.7623, 0.25, 0.0655], ["O", "4f", 0.2675, 0.5378, 0.1496], ["O", "4f", 0.3489, 0.0393, 0.6641]], "relaxed_in": "r²SCAN", "starting_structure": "a guess, made by putting other elements into another crystal's structure, and relaxing or resizing it with learned potentials"}, "values": {"filled_shells": {"Cs 5p": {"electrons_per_atom": 5.9, "centre_eV": -6.6, "lower_mark_eV": -7.4, "upper_mark_eV": -5.2}, "Ac 6d": {"electrons_per_atom": 1.1, "centre_eV": -3.43, "lower_mark_eV": -6.9, "upper_mark_eV": -0.7}, "Ac 5f": {"electrons_per_atom": 0.4, "centre_eV": -2.71, "lower_mark_eV": -6.6, "upper_mark_eV": -0.5}, "P 3p": {"electrons_per_atom": 1.1, "centre_eV": -4.51, "lower_mark_eV": -5.7, "upper_mark_eV": -3.1}, "O 2p": {"electrons_per_atom": 5.0, "centre_eV": -2.22, "lower_mark_eV": -5.4, "upper_mark_eV": -0.3}}, "shares_within_0.3_eV_of_the_valence_band_top_percent": {"O 2p": 97, "the rest": 2}, "shares_within_0.3_eV_of_the_conduction_band_bottom_percent": {"Ac 6d": 12, "O 2p": 2, "P 3p": 1, "the rest": 85}, "shares_of_the_highest_filled_state_percent": {"O 2p": 97, "the rest": 2}, "shares_of_the_lowest_empty_state_percent": {"Ac 6d": 5, "O 2p": 1, "the rest": 94}}, "ground_state": {"method": "r²SCAN", "program": "our DFT code", "energy_above_hull_meV_per_atom": 0, "magnetic_order": "none"}, "notes_on_the_results": {"notes": ["The highest energy at which Cs 5p holds most of the states is −5.90 eV, and the next band begins 0.90 eV above that.", "The rest of the states lies in shells that aren't named, such as most elements' outer s, or in no orbital, as between the atoms. At the conduction-band bottom it is so large that the named shells are a poor description. Most metals' empty p shells aren't projected on, so their neighbours' counts and shares take in part of that weight."]}, "run_times": {"this_property": ["Our DFT code, r²SCAN single point with density of states (28 atoms, 45 k-points, 420-point k-mesh for the density of states): 91 s on 16 vCPUs (Intel Xeon)."]}}